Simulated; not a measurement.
{"formula": "Ba(PF6)2", "space_group": "P1", "property": "dielectric response", "method": {"name": "r²SCAN perturbation theory for the field, and r²SCAN+rVV10 finite displacements for the vibrations, at 0 K", "program": "dft", "known_error": "In our tests against measurements, in r²SCAN, electronic permittivities of main-group and closed-shell compounds were typically 4% too high (65 crystals), and static ones under 20 were 4% off (85, mostly measured at room temperature)."}, "notes": ["The indices and the reflectance, at normal incidence, hold well below the gap and above the vibrations, and the polarisability is by Clausius and Mossotti's relation. A single permittivity is a mean over directions, and the single index and the reflectance follow from the mean electronic permittivity. The principal indices are listed lowest first, and the birefringence is their spread.", "Tensors have x along a and y in the plane of a and b, and a Born tensor is that of the atom at its site's listed position, with a row for each direction of the field. An element's sites are numbered in the structure's order.", "The listed frequencies are harmonic, at Γ and transverse, with each degenerate set given once. Stability away from Γ wasn't calculated.", "The static permittivity is for a cell that keeps its shape, so it leaves out any part from a piezoelectric strain.", "The remaining notes are on the crystal's structure and ground state.", "The gap of a halide in r²SCAN+rVV10 is typically 25 to 35% too narrow, by our tests."], "caution": "The crystal's structure or ground state is in some doubt; see the notes after the results.", "structure": {"cell": {"a": 4.882, "b": 5.206, "c": 9.242, "alpha": 76, "beta": 74.51, "gamma": 62.12}, "sites": [["Ba", "1a", 0, 0, 0], ["P", "1a", 0.4974, 0.545, 0.2657], ["P", "1a", 0.8795, 0.6899, 0.7357], ["F", "1a", 0.0377, 0.5253, 0.8971], ["F", "1a", 0.0714, 0.8837, 0.7053], ["F", "1a", 0.1601, 0.4382, 0.6507], ["F", "1a", 0.1211, 0.73, 0.2947], ["F", "1a", 0.4594, 0.4692, 0.1036], ["F", "1a", 0.4799, 0.2525, 0.3504], ["F", "1a", 0.5154, 0.848, 0.1559], ["F", "1a", 0.539, 0.6333, 0.4045], ["F", "1a", 0.5938, 0.9377, 0.8456], ["F", "1a", 0.6796, 0.4954, 0.7939], ["F", "1a", 0.7134, 0.8556, 0.5973], ["F", "1a", 0.8758, 0.3745, 0.2088]], "relaxed_in": "r²SCAN+rVV10", "starting_structure": "a guess, made by putting other elements into another crystal's structure, and relaxing or resizing it with learned potentials"}, "values": {"static_permittivity": 4.58, "electronic_permittivity": 1.95, "ionic_permittivity": 2.63, "refractive_index": 1.4, "principal_refractive_indices": [1.388, 1.396, 1.403], "birefringence": 0.015, "reflectance_below_the_gap": 0.027, "electronic_polarisability_Å3_per_formula_unit": 11.4, "static_permittivity_tensor": [[5.13, -0.01, -0.44], [-0.01, 4.79, -0.02], [-0.44, -0.02, 3.81]], "electronic_permittivity_tensor": [[1.94, 0, 0.01], [0, 1.97, 0], [0.01, 0, 1.93]], "born_charges_e": [{"site": "Ba", "mean": 2.58, "tensor": [[2.59, 0, 0.08], [0, 2.82, 0.01], [0.04, 0, 2.34]]}, {"site": "P1", "mean": 3.86, "tensor": [[3.76, 0, -0.04], [-0.11, 3.85, 0.01], [0.02, -0.07, 3.97]]}, {"site": "P2", "mean": 3.86, "tensor": [[3.78, -0.02, -0.02], [0.09, 3.83, 0.02], [0.05, 0.11, 3.96]]}, {"site": "F1", "mean": -0.98, "tensor": [[-0.83, -0.09, -0.25], [-0.09, -1.04, 0.2], [-0.24, 0.17, -1.07]]}, {"site": "F2", "mean": -0.84, "tensor": [[-1.03, -0.31, 0], [-0.31, -0.77, -0.04], [-0.04, -0.06, -0.72]]}, {"site": "F3", "mean": -0.75, "tensor": [[-0.6, 0.14, 0.09], [0.14, -0.91, -0.18], [0.11, -0.23, -0.75]]}, {"site": "F4", "mean": -0.84, "tensor": [[-1.02, 0.33, 0], [0.32, -0.78, 0.03], [-0.03, 0.05, -0.73]]}, {"site": "F5", "mean": -0.98, "tensor": [[-0.83, 0.09, -0.25], [0.1, -1.03, -0.19], [-0.24, -0.17, -1.08]]}, {"site": "F6", "mean": -0.75, "tensor": [[-0.61, -0.14, 0.09], [-0.14, -0.91, 0.17], [0.11, 0.22, -0.72]]}, {"site": "F7", "mean": -0.97, "tensor": [[-0.99, -0.22, 0.2], [-0.2, -1.01, 0.36], [0.17, 0.35, -0.9]]}, {"site": "F8", "mean": -0.75, "tensor": [[-0.66, -0.1, -0.19], [-0.08, -0.61, -0.16], [-0.23, -0.18, -0.97]]}, {"site": "F9", "mean": -0.97, "tensor": [[-0.99, 0.2, 0.19], [0.19, -1.02, -0.37], [0.16, -0.35, -0.9]]}, {"site": "F10", "mean": -0.87, "tensor": [[-0.97, -0.2, 0.15], [-0.24, -0.9, 0.2], [0.17, 0.19, -0.73]]}, {"site": "F11", "mean": -0.74, "tensor": [[-0.66, 0.11, -0.19], [0.09, -0.61, 0.15], [-0.24, 0.17, -0.96]]}, {"site": "F12", "mean": -0.87, "tensor": [[-0.96, 0.21, 0.15], [0.26, -0.92, -0.22], [0.17, -0.21, -0.73]]}], "infrared_active_frequencies_cm-1": [46, 47, 67, 88, 92, 93, 99, 103, 131, 134, 141, 147, 301, 303, 312, 314, 320, 324, 449, 456, 459, 467, 470, 473, 474, 477, 517, 524, 533, 537, 541, 550, 550, 559, 679, 705, 803, 806, 859, 878, 896, 948], "permittivity_that_each_adds": [0.5, 0.08, 0.14, 0.15, 0.09, 0.04, 0.16, 0.15, 0.03, 0.14, 0.21, 0.21, 0.0, 0.0, 0.0, 0.0, 0.0, 0.0, 0.03, 0.02, 0.01, 0.02, 0.0, 0.01, 0.01, 0.03, 0.06, 0.04, 0.04, 0.0, 0.02, 0.03, 0.02, 0.0, 0.06, 0.0, 0.1, 0.05, 0.05, 0.08, 0.07, 0.0], "other_optical_frequencies_cm-1": [], "highest_polar_longitudinal_frequency_cm-1": 961}, "ground_state": {"method": "r²SCAN+rVV10", "program": "dft", "energy_above_hull_meV_per_atom": 0, "magnetic_order": "none"}, "notes_on_the_results": {"notes": ["Light that passes straight through the layers has indices of 1.394 and 1.403, which differ by 0.009.", "For a field straight across the layers the static permittivity is 3.81. Of the 2.63 that the ions add to the mean permittivity, 0.50 comes from the vibration at 46 cm⁻¹ (kinetic energy 69% F and 21% Ba). The polar vibrations' mean frequency, weighted by what each adds and taken over inverse squares, is 81 cm⁻¹.", "The lowest optical vibration's kinetic energy is 69% F and 21% Ba, and the highest one's 52% P and 48% F.", "The remaining notes are on the crystal's structure and ground state.", "Learned potentials relaxed some other structures of this formula and put them higher, and DFT didn't calculate them, so one may still be lower."]}, "run_times": {"this_property": ["r²SCAN+rVV10 finite-difference Γ-point phonons with their ground state (15 atoms, 60 k-points): 99 s on 16 vCPUs (AMD EPYC).", "r²SCAN DFPT permittivity and Born charges with their ground state (15 atoms, 60 k-points, further k-points of its own for the field's response): 20 s on 16 vCPUs (Intel Xeon).", "Together these used 32 vCPU-minutes."]}}